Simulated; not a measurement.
{"subject": "Diffusion of Be along the Σ5 (310)[001] symmetric tilt boundary of Rh (fcc)", "series": ["Solutes and the host's own atoms diffusing along the Σ5 (310)[001] symmetric tilt boundary of Rh (fcc), in which the moving element changes", "Diffusion of Be along grain boundaries of Rh (fcc), in which the boundary changes", "Diffusion of Be along the Σ5 (310)[001] symmetric tilt boundary of metals, in which the host changes"], "method": "Plane-wave PAW r²SCAN, at a cutoff of 450 eV, with no spin–orbit coupling, zero-point energy, tunnelling or entropy. The periodic cell has 152 sites and one defect, 9.7 Å from its images. Its size is fixed, as are the atoms at its second boundary, 11.8 Å away. The perfect crystal's cell has 108 sites, and meshes that are about as dense. A learned potential proposed the defect's forms and the hops between them, some of several atoms at once, within about 4.5 Å of the boundary. An optimiser of ours then relaxed on r²SCAN's forces the forms that might be lowest, and the forms and saddles of the lowest routes, aiming at 0.03 eV/Å, on 4 k-points and with a Gaussian smearing of 0.25 eV. Those runs had no spin. It passed by those of the host's hops that the potential, corrected by the case's DFT results, put about 0.3 eV or more under their route's top. Hops in which atoms pass from site to site in a ring round the cell were left out. Each relaxed hop was traced from end to end, in steps that move no atom by more than about 1 Å, so a short one may have no points but its ends and its top. No frequencies were calculated. Each energy is a single point on 28 k-points, with a search for lower electronic states, extrapolated from a smearing of 0.15 eV. There the program solves a few k-points and interpolates to the rest, and the search's trials take a coarser mesh. The other methods are such single points on r²SCAN's deciding structures, on 28 k-points, scaled to their own volume of Rh: PBEsol (360 eV, lengths × 0.9943) and RPBE (360 eV, lengths × 1.0142). Lengths, charges and moments are r²SCAN's. A route is a chain of hops that carries Be on without end, at least partly along the named direction, and its migration barrier is its highest point over that defect's lowest form. A guest and its vacancy or extra atom travel together, within about half the cell's width, so routes on which they part are left out. Each activation energy counts from the lowest state in its own cell, so where the boundary binds the mover it can have a higher one than the crystal and still carry more. An activation energy adds the cost of forming that defect from the lowest state of Be in the same cell, with the host's atoms taken from or given to the perfect crystal.", "known_errors": "In random cases without a gap, a second search, twice as hard and on another potential, changed the easiest direction's value by 0.03 eV on average (2% of the mean value), and by over 0.1 eV in 4 of 32, and the other direction's by 0.02 eV on average (1% of the mean value), and by over 0.1 eV in 3 of 32. In tests, mostly of metals' grain boundaries, a new search in a cell of about twice the area changed the easiest direction's value by 0.15 eV on average (8% of the mean value), and by over 0.1 eV in 7 of 12, and the other direction's by 0.13 eV on average (6% of the mean value), and by over 0.1 eV in 3 of 11. One ordered boundary or interface at 0 K isn't a real one, which is more disordered and has many routes.", "lab_check": "This sort missed its lab check, of activation energies in metals. Differences between guests in one metal were off by 0.41 eV, or 148% of their measured size. Differences between metals' self-diffusion were off by 0.50 eV, or 54% of their measured size. Most guests' measurements are of the triple product, which includes segregation, and were compared with the route's top over the guest in the perfect crystal. The median of three of our higher-energy boundaries stood for a polycrystal. Each was taken in its easiest direction, though a real polycrystal needs the harder ones too.", "clean_boundary": {"method": "r²SCAN", "crystal": "fcc", "sigma": 5, "disorientation_deg": 36.87, "energy_J_m2": 1.458, "excess_volume_A": 0.35, "work_of_separation_J_m2": 4.14, "roomiest_hole_radius_A": 2.08, "roomiest_hole_radius_in_the_bulk_A": 1.9, "repeat_in_coincidence_cells": 1, "found_by": "A search of 3,467 trials on interatomic potentials, ranked by the learned PET-MAD, varied the grains' slide, the boundary's number of atoms and its repeat, at the crystal's composition. r²SCAN relaxed the lowest candidates, and this is the lowest of those that ended soundly, or the simplest that ties with it."}, "in_the_perfect_crystal": [{"defect": "Be on a site", "searched": {"PET-MAD": {"starts": 5, "forms": 1}, "r²SCAN": {"forms": 1}}, "forms": [{"form": "A", "Be": {"neighbours_A": {"Rh": [2.65, 2.65, 2.65, 2.65, 2.65, 2.65, 2.65, 2.65, 2.65, 2.65, 2.65, 2.65]}, "next_atom_beyond_those_A": 3.79, "Voronoi_volume_A3": 13.1, "from_the_nearest_Rh_site_A": 0.0, "Bader_charge_e": 1.5}, "over_the_lowest_form_eV": {"r²SCAN": 0.0}}], "lowest_form_over_the_lowest_state_of_Be_here_eV": {"r²SCAN": 0.0, "PBEsol": 0.0, "RPBE": 0.0}}, {"defect": "Be in place of Rh, with one Rh vacancy", "searched": {"PET-MAD": {"starts": 20, "forms": 5, "paths": 11}, "r²SCAN": {"forms": 4, "paths": 2}}, "forms": [{"form": "A", "Be": {"neighbours_A": {"Rh": [2.65, 2.65, 2.65, 2.65, 2.65, 2.65, 2.65, 2.65, 2.65, 2.65, 2.65, 2.65]}, "next_atom_beyond_those_A": 3.79, "Voronoi_volume_A3": 13.2, "from_the_nearest_Rh_site_A": 0.0, "Bader_charge_e": 1.5}, "emptiest_Rh_site_before_it_was_emptied": {"neighbours_A": {"Rh": [2.69, 2.69, 2.69, 2.69, 2.69, 2.69, 2.69, 2.69, 2.69, 2.69, 2.69, 2.69]}, "next_atom_beyond_those_A": 3.8, "Voronoi_volume_A3": 13.7}, "nearest_atom_to_that_site_now_A": 2.64, "Be_to_that_A": 7.11, "over_the_lowest_form_eV": {"r²SCAN": 0.0}}, {"form": "B", "Be": {"neighbours_A": {"Rh": [2.63, 2.63, 2.63, 2.63, 2.64, 2.65, 2.65, 2.65, 2.65, 2.66, 2.69, 2.69]}, "next_atom_beyond_those_A": 3.78, "Voronoi_volume_A3": 13.2, "from_the_nearest_Rh_site_A": 0.02, "Bader_charge_e": 1.49}, "emptiest_Rh_site_before_it_was_emptied": {"neighbours_A": {"Rh": [2.69, 2.69, 2.69, 2.69, 2.69, 2.69, 2.69, 2.69, 2.69, 2.69, 2.69, 2.69]}, "next_atom_beyond_those_A": 3.8, "Voronoi_volume_A3": 13.7}, "nearest_atom_to_that_site_now_A": 2.64, "Be_to_that_A": 4.68, "over_the_lowest_form_eV": {"r²SCAN": 0.04}}, {"form": "C", "Be": {"neighbours_A": {"Rh": [2.59, 2.62, 2.62, 2.62, 2.62, 2.63, 2.64, 2.65, 2.65, 2.66, 2.66]}, "next_atom_beyond_those_A": 3.75, "Voronoi_volume_A3": 13.8, "from_the_nearest_Rh_site_A": 0.06, "Bader_charge_e": 1.48}, "emptiest_Rh_site_before_it_was_emptied": {"neighbours_A": {"Rh": [2.69, 2.69, 2.69, 2.69, 2.69, 2.69, 2.69, 2.69, 2.69, 2.69, 2.69, 2.69]}, "next_atom_beyond_those_A": 3.8, "Voronoi_volume_A3": 13.7}, "nearest_atom_to_that_site_now_A": 2.62, "Be_to_that_A": 2.75, "over_the_lowest_form_eV": {"r²SCAN": 0.12}}], "lowest_form_over_the_lowest_state_of_Be_here_eV": {"r²SCAN": 1.79, "PBEsol": 2.04, "RPBE": 1.68}, "main_hops": [{"hop": 1, "between_forms": ["C", "C"], "atoms_that_move_A": [["Be", 2.81]], "Be_at_the_top": {"neighbours_A": {"Rh": [2.3, 2.3, 2.3, 2.3]}, "next_atom_beyond_those_A": 2.93, "Voronoi_volume_A3": 16.0, "Bader_charge_e": 1.59}, "top_over_its_two_ends_eV": {"r²SCAN": [0.33, 0.33]}, "top_over_the_lowest_form_eV": {"r²SCAN": 0.45}}, {"hop": 2, "between_forms": ["C", "C"], "atoms_that_move_A": [["Rh", 2.55]], "Rh_at_the_top": {"neighbours_A": {"Be": [2.24], "Rh": [2.41, 2.52, 2.66, 2.66, 2.77]}, "next_atom_beyond_those_A": 3.12, "Voronoi_volume_A3": 17.0, "Bader_charge_e": -0.34}, "top_over_its_two_ends_eV": {"r²SCAN": [1.09, 1.09]}, "top_over_the_lowest_form_eV": {"r²SCAN": 1.21}}], "lowest_route_in_any_direction": {"hops_in_a_repeat": 4, "repeat_A": 2.69, "highest_hop": 2, "migration_barrier_eV": {"r²SCAN": 1.21, "PBEsol": 1.32, "RPBE": 1.1}}}, {"defect": "Be as an interstitial, or on a site beside an interstitial Rh atom", "searched": {"PET-MAD": {"starts": 39, "forms": 4, "paths": 25}, "r²SCAN": {"forms": 1, "paths": 1}}, "forms": [{"form": "A", "Be": {"neighbours_A": {"Rh": [2.08, 2.08, 2.08, 2.08, 2.08, 2.08]}, "next_atom_beyond_those_A": 3.3, "Voronoi_volume_A3": 8.9, "from_the_nearest_Rh_site_A": 1.9, "Bader_charge_e": 1.55}, "over_the_lowest_form_eV": {"r²SCAN": 0.0}}], "lowest_form_over_the_lowest_state_of_Be_here_eV": {"r²SCAN": 1.32, "PBEsol": 1.51, "RPBE": 1.21}, "main_hops": [{"hop": 1, "between_forms": ["A", "A"], "atoms_that_move_A": [["Be", 2.69]], "Be_at_the_top": {"neighbours_A": {"Rh": [1.86, 1.86]}, "next_atom_beyond_those_A": 2.19, "Voronoi_volume_A3": 9.9, "Bader_charge_e": 1.54}, "top_over_its_two_ends_eV": {"r²SCAN": [2.32, 2.32]}, "top_over_the_lowest_form_eV": {"r²SCAN": 2.32}}], "lowest_route_in_any_direction": {"hops_in_a_repeat": 1, "repeat_A": 2.69, "highest_hop": 1, "migration_barrier_eV": {"r²SCAN": 2.32, "PBEsol": 2.37, "RPBE": 2.13}}}], "at_the_boundary": [{"defect": "Be on a site", "searched": {"PET-MAD": {"starts": 23, "forms": 7}, "r²SCAN": {"forms": 2}}, "forms": [{"form": "A", "Be": {"height_A": 1.93, "neighbours_A": {"Rh": [2.37, 2.46, 2.47, 2.47, 2.5, 2.51, 2.65, 2.66, 2.72, 2.73]}, "next_atom_beyond_those_A": 3.51, "Voronoi_volume_A3": 12.9, "from_the_nearest_Rh_site_A": 0.17, "Bader_charge_e": 1.54}, "over_the_lowest_form_eV": {"r²SCAN": 0.0}}], "lowest_form_over_the_lowest_state_of_Be_here_eV": {"r²SCAN": 0.48, "PBEsol": 0.48, "RPBE": 0.46}}, {"defect": "Be in place of Rh, with one Rh vacancy", "searched": {"PET-MAD": {"starts": 167, "forms": 152, "paths": 459}, "r²SCAN": {"forms": 22, "paths": 18, "further_tops_looked_at": 2}}, "forms": [{"form": "A", "Be": {"height_A": 1.93, "neighbours_A": {"Rh": [2.36, 2.44, 2.46, 2.46, 2.49, 2.5, 2.66, 2.69, 2.7, 2.73]}, "next_atom_beyond_those_A": 3.49, "Voronoi_volume_A3": 12.8, "from_the_nearest_Rh_site_A": 0.16, "Bader_charge_e": 1.54}, "emptiest_Rh_site_before_it_was_emptied": {"height_A": 1.77, "neighbours_A": {"Rh": [2.45, 2.6, 2.63, 2.63, 2.64, 2.64, 2.67, 2.67, 2.72, 2.72]}, "next_atom_beyond_those_A": 3.56, "Voronoi_volume_A3": 14.3}, "nearest_atom_to_that_site_now_A": 2.16, "Be_to_that_A": 6.07, "over_the_lowest_form_eV": {"r²SCAN": 0.0}}, {"form": "B", "Be": {"height_A": 1.93, "neighbours_A": {"Rh": [2.35, 2.45, 2.46, 2.47, 2.49, 2.5, 2.64, 2.66, 2.75, 2.82]}, "next_atom_beyond_those_A": 3.5, "Voronoi_volume_A3": 12.9, "from_the_nearest_Rh_site_A": 0.17, "Bader_charge_e": 1.54}, "emptiest_Rh_site_before_it_was_emptied": {"height_A": 1.77, "neighbours_A": {"Rh": [2.45, 2.6, 2.63, 2.63, 2.64, 2.64, 2.67, 2.67, 2.72, 2.72]}, "next_atom_beyond_those_A": 3.56, "Voronoi_volume_A3": 14.3}, "nearest_atom_to_that_site_now_A": 2.16, "Be_to_that_A": 3.79, "over_the_lowest_form_eV": {"r²SCAN": 0.07}}, {"form": "C", "Be": {"height_A": 0.59, "neighbours_A": {"Rh": [2.36, 2.39, 2.42, 2.42, 2.44, 2.44, 2.52, 2.52, 2.61, 3.0]}, "next_atom_beyond_those_A": 3.57, "Voronoi_volume_A3": 11.7, "from_the_nearest_Rh_site_A": 0.24, "Bader_charge_e": 1.55}, "emptiest_Rh_site_before_it_was_emptied": {"height_A": 0.58, "neighbours_A": {"Rh": [2.45, 2.59, 2.59, 2.6, 2.61, 2.7, 2.7, 2.72, 2.72]}, "next_atom_beyond_those_A": 3.22, "Voronoi_volume_A3": 14.4}, "nearest_atom_to_that_site_now_A": 2.18, "Be_to_that_A": 3.45, "over_the_lowest_form_eV": {"r²SCAN": 0.09}}, {"form": "D", "Be": {"height_A": 0.75, "neighbours_A": {"Rh": [2.32, 2.37, 2.41, 2.41, 2.47, 2.47, 2.52, 2.56, 2.56]}, "next_atom_beyond_those_A": 3.29, "Voronoi_volume_A3": 11.8, "from_the_nearest_Rh_site_A": 0.18, "Bader_charge_e": 1.54}, "emptiest_Rh_site_before_it_was_emptied": {"height_A": 0.58, "neighbours_A": {"Rh": [2.45, 2.59, 2.59, 2.6, 2.61, 2.7, 2.7, 2.72, 2.72]}, "next_atom_beyond_those_A": 3.22, "Voronoi_volume_A3": 14.4}, "nearest_atom_to_that_site_now_A": 2.21, "Be_to_that_A": 3.35, "over_the_lowest_form_eV": {"r²SCAN": 0.13}}, {"form": "E", "Be": {"height_A": 1.92, "neighbours_A": {"Rh": [2.35, 2.43, 2.46, 2.47, 2.49, 2.5, 2.65, 2.66, 2.75, 3.07]}, "next_atom_beyond_those_A": 3.48, "Voronoi_volume_A3": 13.3, "from_the_nearest_Rh_site_A": 0.17, "Bader_charge_e": 1.54}, "emptiest_Rh_site_before_it_was_emptied": {"height_A": 0.58, "neighbours_A": {"Rh": [2.45, 2.59, 2.59, 2.6, 2.61, 2.7, 2.7, 2.72, 2.72]}, "next_atom_beyond_those_A": 3.22, "Voronoi_volume_A3": 14.4}, "nearest_atom_to_that_site_now_A": 2.18, "Be_to_that_A": 3.86, "over_the_lowest_form_eV": {"r²SCAN": 0.26}}, {"form": "F", "Be": {"height_A": 1.95, "neighbours_A": {"Rh": [2.4, 2.42, 2.43, 2.47, 2.51, 2.52, 2.59, 2.65, 2.72]}, "next_atom_beyond_those_A": 3.5, "Voronoi_volume_A3": 13.7, "from_the_nearest_Rh_site_A": 0.19, "Bader_charge_e": 1.52}, "emptiest_Rh_site_before_it_was_emptied": {"height_A": 0.99, "neighbours_A": {"Rh": [2.7, 2.7, 2.72, 2.72, 2.72, 2.72, 2.73, 2.73, 2.73, 2.77]}, "next_atom_beyond_those_A": 3.31, "Voronoi_volume_A3": 16.0}, "nearest_atom_to_that_site_now_A": 2.63, "Be_to_that_A": 2.82, "over_the_lowest_form_eV": {"r²SCAN": 0.39}}, {"form": "G", "Be": {"height_A": 0.99, "neighbours_A": {"Rh": [2.2, 2.21, 2.32, 2.44, 2.44, 2.48, 2.68, 2.69]}, "next_atom_beyond_those_A": 3.37, "Voronoi_volume_A3": 13.2, "from_the_nearest_Rh_site_A": 1.93, "Bader_charge_e": 1.56}, "emptiest_Rh_site_before_it_was_emptied": {"height_A": 1.77, "neighbours_A": {"Rh": [2.45, 2.6, 2.63, 2.63, 2.64, 2.64, 2.67, 2.67, 2.72, 2.72]}, "next_atom_beyond_those_A": 3.56, "Voronoi_volume_A3": 14.3}, "nearest_atom_to_that_site_now_A": 2.06, "Be_to_that_A": 2.06, "over_the_lowest_form_eV": {"r²SCAN": 0.42}}, {"form": "H", "Be": {"height_A": 1.92, "neighbours_A": {"Rh": [2.34, 2.4, 2.42, 2.43, 2.45, 2.51, 2.65, 2.65, 2.71]}, "next_atom_beyond_those_A": 3.47, "Voronoi_volume_A3": 13.0, "from_the_nearest_Rh_site_A": 0.26, "Bader_charge_e": 1.54}, "emptiest_Rh_site_before_it_was_emptied": {"height_A": 2.27, "neighbours_A": {"Rh": [2.59, 2.59, 2.67, 2.67, 2.68, 2.68, 2.69, 2.7, 2.71, 2.71, 2.73]}, "next_atom_beyond_those_A": 3.31, "Voronoi_volume_A3": 14.2}, "nearest_atom_to_that_site_now_A": 2.17, "Be_to_that_A": 2.84, "over_the_lowest_form_eV": {"r²SCAN": 0.47}}, {"form": "I", "Be": {"height_A": 1.79, "neighbours_A": {"Rh": [2.37, 2.37, 2.45, 2.51, 2.55, 2.55, 2.6, 2.6, 2.63]}, "next_atom_beyond_those_A": 3.4, "Voronoi_volume_A3": 13.0, "from_the_nearest_Rh_site_A": 0.09, "Bader_charge_e": 1.54}, "emptiest_Rh_site_before_it_was_emptied": {"height_A": 0.58, "neighbours_A": {"Rh": [2.45, 2.59, 2.59, 2.6, 2.61, 2.7, 2.7, 2.72, 2.72]}, "next_atom_beyond_those_A": 3.22, "Voronoi_volume_A3": 14.4}, "nearest_atom_to_that_site_now_A": 2.02, "Be_to_that_A": 2.5, "over_the_lowest_form_eV": {"r²SCAN": 0.69}}, {"form": "J", "Be": {"height_A": 0.57, "neighbours_A": {"Rh": [2.47, 2.48, 2.48, 2.5, 2.5, 2.53, 2.54, 2.65]}, "next_atom_beyond_those_A": 3.08, "Voronoi_volume_A3": 14.3, "from_the_nearest_Rh_site_A": 0.05, "Bader_charge_e": 1.46}, "emptiest_Rh_site_before_it_was_emptied": {"height_A": 1.77, "neighbours_A": {"Rh": [2.45, 2.6, 2.63, 2.63, 2.64, 2.64, 2.67, 2.67, 2.72, 2.72]}, "next_atom_beyond_those_A": 3.56, "Voronoi_volume_A3": 14.3}, "nearest_atom_to_that_site_now_A": 2.42, "Be_to_that_A": 2.42, "over_the_lowest_form_eV": {"r²SCAN": 0.69}}], "lowest_form_over_the_lowest_state_of_Be_here_eV": {"r²SCAN": 1.73, "PBEsol": 1.87, "RPBE": 1.61}, "main_hops": [{"hop": 1, "between_forms": ["B", "G"], "atoms_that_move_A": [["Be", 2.12]], "Be_at_the_top": {"height_A": 1.32, "neighbours_A": {"Rh": [2.2, 2.22, 2.25, 2.31, 2.42, 2.67]}, "next_atom_beyond_those_A": 3.05, "Voronoi_volume_A3": 13.8, "Bader_charge_e": 1.58}, "top_over_its_two_ends_eV": {"r²SCAN": [0.51, 0.16]}, "top_over_the_lowest_form_eV": {"r²SCAN": 0.58}}, {"hop": 2, "between_forms": ["B", "H"], "atoms_that_move_A": [["Rh", 2.6]], "Rh_at_the_top": {"height_A": 1.6, "neighbours_A": {"Rh": [2.43, 2.48, 2.5, 2.63, 2.64, 2.82, 2.95, 3.05]}, "next_atom_beyond_those_A": 3.12, "Voronoi_volume_A3": 16.4, "Bader_charge_e": 0.02}, "top_over_its_two_ends_eV": {"r²SCAN": [0.76, 0.36]}, "top_over_the_lowest_form_eV": {"r²SCAN": 0.83}}, {"hop": 3, "between_forms": ["I", "F"], "atoms_that_move_A": [["Rh", 1.94]], "Rh_at_the_top": {"height_A": 0.15, "neighbours_A": {"Be": [2.27], "Rh": [2.69, 2.69, 2.74, 2.77, 2.79, 2.95]}, "next_atom_beyond_those_A": 3.18, "Voronoi_volume_A3": 18.6, "Bader_charge_e": -0.32}, "top_over_its_two_ends_eV": {"r²SCAN": [0.24, 0.54]}, "top_over_the_lowest_form_eV": {"r²SCAN": 0.92}}, {"hop": 4, "between_forms": ["J", "I"], "atoms_that_move_A": [["Be", 2.47]], "Be_at_the_top": {"height_A": 0.69, "neighbours_A": {"Rh": [2.35, 2.35, 2.36, 2.52, 2.53]}, "next_atom_beyond_those_A": 3.06, "Voronoi_volume_A3": 15.7, "Bader_charge_e": 1.53}, "top_over_its_two_ends_eV": {"r²SCAN": [0.31, 0.31]}, "top_over_the_lowest_form_eV": {"r²SCAN": 0.99}}, {"hop": 5, "between_forms": ["E", "F"], "atoms_that_move_A": [["Rh", 2.18]], "Rh_at_the_top": {"height_A": 0.57, "neighbours_A": {"Rh": [2.42, 2.49, 2.52, 2.67, 2.69, 2.76]}, "next_atom_beyond_those_A": 3.13, "Voronoi_volume_A3": 17.8, "Bader_charge_e": 0.01}, "top_over_its_two_ends_eV": {"r²SCAN": [0.75, 0.62]}, "top_over_the_lowest_form_eV": {"r²SCAN": 1.01}}, {"hop": 6, "between_forms": ["C", "J"], "atoms_that_move_A": [["Rh", 2.34]], "Rh_at_the_top": {"height_A": 0.74, "neighbours_A": {"Be": [2.46], "Rh": [2.51, 2.51, 2.61, 2.61, 2.64]}, "next_atom_beyond_those_A": 2.94, "Voronoi_volume_A3": 16.1, "Bader_charge_e": -0.14}, "top_over_its_two_ends_eV": {"r²SCAN": [0.93, 0.34]}, "top_over_the_lowest_form_eV": {"r²SCAN": 1.02}}], "lowest_route_along_[001]": {"hops_in_a_repeat": 6, "repeat_A": {"[001]": 3.8, "[1-30]": 0.0}, "highest_hop": 2, "migration_barrier_eV": {"r²SCAN": 0.83, "PBEsol": 0.85, "RPBE": 0.73}}, "lowest_route_along_[1-30]": {"hops_in_a_repeat": 46, "repeat_A": {"[001]": 0.0, "[1-30]": 6.01}, "highest_hop": 6, "migration_barrier_eV": {"r²SCAN": 1.02, "PBEsol": 1.1, "RPBE": 0.91}}}, {"defect": "Be as an interstitial, or on a site beside an interstitial Rh atom", "searched": {"PET-MAD": {"starts": 138, "forms": 32, "paths": 196}, "r²SCAN": {"forms": 3, "paths": 3, "further_tops_looked_at": 3}}, "forms": [{"form": "A", "Be": {"height_A": 0.72, "neighbours_A": {"Rh": [2.17, 2.24, 2.25, 2.28, 2.29, 2.47, 2.47]}, "next_atom_beyond_those_A": 2.73, "Voronoi_volume_A3": 10.6, "from_the_nearest_Rh_site_A": 1.96, "Bader_charge_e": 1.58}, "over_the_lowest_form_eV": {"r²SCAN": 0.0}}, {"form": "B", "Be": {"height_A": 1.77, "neighbours_A": {"Rh": [2.1, 2.16, 2.33, 2.33, 2.5, 2.57, 2.57]}, "next_atom_beyond_those_A": 3.12, "Voronoi_volume_A3": 12.3, "from_the_nearest_Rh_site_A": 0.78, "Bader_charge_e": 1.56}, "Rh_atom_farthest_off_a_site": {"height_A": 0.21, "neighbours_A": {"Be": [2.1]}, "next_atom_beyond_those_A": 2.53, "Voronoi_volume_A3": 12.7, "from_the_nearest_Rh_site_A": 1.37}, "Be_to_that_A": 2.1, "host_atoms_well_off_their_sites": 1, "over_the_lowest_form_eV": {"r²SCAN": 0.74}}, {"form": "C", "Be": {"height_A": 0.66, "neighbours_A": {"Rh": [2.08, 2.11, 2.14, 2.14, 2.25, 2.28, 2.51]}, "next_atom_beyond_those_A": 3.45, "Voronoi_volume_A3": 9.8, "from_the_nearest_Rh_site_A": 1.71, "Bader_charge_e": 1.56}, "over_the_lowest_form_eV": {"r²SCAN": 1.25}}], "lowest_form_over_the_lowest_state_of_Be_here_eV": {"r²SCAN": 0.0, "PBEsol": 0.0, "RPBE": 0.0}, "main_hops": [{"hop": 1, "between_forms": ["B", "C"], "atoms_that_move_A": [["Be", 2.21], ["Rh", 1.22]], "Be_at_the_top": {"height_A": 1.22, "neighbours_A": {"Rh": [2.06, 2.07, 2.12, 2.26, 2.28, 2.48]}, "next_atom_beyond_those_A": 2.81, "Voronoi_volume_A3": 11.3, "Bader_charge_e": 1.58}, "top_over_its_two_ends_eV": {"r²SCAN": [0.76, 0.26]}, "top_over_the_lowest_form_eV": {"r²SCAN": 1.5}}, {"hop": 2, "between_forms": ["A", "A"], "atoms_that_move_A": [["Be", 3.33]], "Be_at_the_top": {"height_A": 0.51, "neighbours_A": {"Rh": [2.02, 2.03, 2.15, 2.15]}, "next_atom_beyond_those_A": 2.52, "Voronoi_volume_A3": 11.7, "Bader_charge_e": 1.57}, "top_over_its_two_ends_eV": {"r²SCAN": [1.56, 1.56]}, "top_over_the_lowest_form_eV": {"r²SCAN": 1.56}}], "lowest_route_along_[001]": {"hops_in_a_repeat": 2, "repeat_A": {"[001]": 3.8, "[1-30]": 0.0}, "highest_hop": 1, "migration_barrier_eV": {"r²SCAN": 1.5, "PBEsol": 1.68, "RPBE": 1.41}}, "lowest_route_along_[1-30]": {"hops_in_a_repeat": 2, "repeat_A": {"[001]": 0.0, "[1-30]": 6.01}, "highest_hop": 2, "migration_barrier_eV": {"r²SCAN": 1.56, "PBEsol": 1.73, "RPBE": 1.49}}}], "result": {"in the perfect crystal": {"carried_in_r²SCAN_by": "Be in place of Rh, with one Rh vacancy", "activation_energy_eV": {"r²SCAN": 3.01, "PBEsol": 3.36, "RPBE": 2.78}}, "along [001]": {"carried_in_r²SCAN_by": "Be as an interstitial, or on a site beside an interstitial Rh atom", "activation_energy_eV": {"r²SCAN": 1.5, "PBEsol": 1.68, "RPBE": 1.41}}, "along [1-30]": {"carried_in_r²SCAN_by": "Be as an interstitial, or on a site beside an interstitial Rh atom", "activation_energy_eV": {"r²SCAN": 1.56, "PBEsol": 1.73, "RPBE": 1.49}}, "segregation_energy_eV_negative_if_bound": {"r²SCAN": -0.9, "PBEsol": -0.97, "RPBE": -0.88}, "easiest_top_over_the_lowest_state_in_the_perfect_crystal_eV": {"r²SCAN": 0.6, "PBEsol": 0.7, "RPBE": 0.53}, "easiest_direction_less_the_perfect_crystal_eV": {"r²SCAN": -1.5, "PBEsol": -1.68, "RPBE": -1.37}, "agreement": "The methods agree on the sign. In r²SCAN, PBEsol and RPBE the activation energy is lower along the boundary. They span 0.31 eV, or 18% of the largest.", "with_the_segregation_energy_counted": {"about": "That difference plus the segregation energy is the change in the activation energy of the flux of Be, while it's dilute and in equilibrium with the perfect crystal. A strongly bound one soon fills its sites, and then gains less.", "easiest_direction_less_the_perfect_crystal_eV": {"r²SCAN": -2.41, "PBEsol": -2.66, "RPBE": -2.25}, "agreement": "The methods agree on the sign. In r²SCAN, PBEsol and RPBE that flux has a lower activation energy along the boundary. They span 0.41 eV, or 15% of the largest."}, "log10_rates": {"about": "The common logarithm of (kT/h) exp(−E/kT), per second, with that activation energy as E. The prefactor is assumed, and entropies and correlation are left out, so it may be off by a few powers of ten.", "at_100_C": {"easiest direction": {"r²SCAN": -7.4, "PBEsol": -9.8, "RPBE": -6.2, "spread": 3.6}, "perfect crystal": {"r²SCAN": -27.8, "PBEsol": -32.5, "RPBE": -24.7, "spread": 7.8}}, "at_400_C": {"easiest direction": {"r²SCAN": 1.9, "PBEsol": 0.6, "RPBE": 2.6, "spread": 2.0}, "perfect crystal": {"r²SCAN": -9.4, "PBEsol": -12.0, "RPBE": -7.7, "spread": 4.3}}}}, "structures": {"of": "Be as an interstitial, or on a site beside an interstitial Rh atom, at the boundary, relaxed in r²SCAN", "cell_A": [[7.6012, 6.0093, 0.0], [-7.6012, 6.0093, 0.0], [0.0, 0.0, 23.541]], "boundary_at_z_A": 11.77, "symbols": "Rh Rh Rh Rh Rh Rh Rh Rh Rh Rh Rh Rh Rh Rh Rh Rh Rh Rh Rh Rh Rh Rh Rh Rh Rh Rh Rh Rh Rh Rh Rh Rh Rh Rh Rh Rh Rh Rh Rh Rh Rh Rh Rh Rh Rh Rh Rh Rh Rh Rh Rh Rh Rh Rh Rh Rh Rh Rh Rh Rh Rh Rh Rh Rh Rh Rh Rh Rh Rh Rh Rh Rh Rh Rh Rh Rh Rh Rh Rh Rh Rh Rh Rh Rh Rh Rh Rh Rh Rh Rh Rh Rh Rh Rh Rh Rh Rh Rh Rh Rh Rh Rh Rh Rh Rh Rh Rh Rh Rh Rh Rh Rh Rh Rh Rh Rh Rh Rh Rh Rh Rh Rh Rh Rh Rh Rh Rh Rh Rh Rh Rh Rh Rh Rh Rh Rh Rh Rh Rh Rh Rh Rh Rh Rh Rh Rh Rh Rh Rh Rh Rh Rh Be", "lowest_form_A": [[-1.9, 8.8, 0.58], [-3.8, 6.89, 0.99], [-1.9, 11.11, 1.77], [-1.9, 8.11, 21.77], [-3.8, 9.9, 22.55], [-1.9, 11.8, 22.96], [1.9, 2.79, 0.58], [0.0, 0.88, 0.99], [1.9, 5.11, 1.77], [1.9, 2.1, 21.77], [0.0, 3.89, 22.55], [1.9, 5.79, 22.96], [1.9, 8.8, 0.58], [0.0, 6.89, 0.99], [1.9, 11.11, 1.77], [1.9, 8.11, 21.77], [0.0, 9.9, 22.55], [1.9, 11.8, 22.96], [5.7, 8.8, 0.58], [3.8, 6.89, 0.99], [5.7, 11.11, 1.77], [5.7, 8.11, 21.77], [3.8, 9.9, 22.55], [5.7, 11.8, 22.96], [-3.8, 9.32, 2.26], [-1.9, 7.52, 2.85], [-3.8, 11.72, 3.47], [-1.9, 9.92, 4.1], [-3.8, 8.13, 4.68], [-1.9, 6.34, 5.26], [-3.8, 10.56, 5.86], [-1.9, 8.74, 6.49], [-3.8, 6.95, 7.07], [-1.9, 11.17, 7.65], [-3.8, 9.4, 8.22], [-1.9, 7.56, 8.88], [-3.8, 11.76, 9.5], [-1.9, 9.96, 10.0], [-3.8, 8.24, 10.61], [-1.9, 6.29, 11.18], [-1.93, 9.15, 12.35], [-3.81, 11.09, 12.74], [-1.82, 6.84, 13.58], [-3.8, 8.72, 14.12], [-1.9, 10.46, 14.63], [-3.8, 6.27, 15.25], [-1.9, 8.08, 15.91], [-3.8, 9.89, 16.51], [-1.91, 11.67, 17.06], [-3.8, 7.47, 17.67], [-1.9, 9.29, 18.3], [-3.8, 11.09, 18.88], [-1.9, 6.88, 19.44], [-3.8, 8.68, 20.06], [-1.9, 10.51, 20.7], [-3.8, 6.29, 21.28], [-0.0, 3.31, 2.26], [1.9, 1.51, 2.85], [-0.0, 5.71, 3.48], [1.9, 3.91, 4.1], [-0.0, 2.12, 4.68], [1.9, 0.33, 5.26], [-0.0, 4.53, 5.88], [1.89, 2.73, 6.49], [-0.01, 0.94, 7.07], [1.89, 5.16, 7.65], [-0.01, 3.36, 8.28], [1.89, 1.55, 8.88], [-0.0, 5.76, 9.49], [1.89, 3.96, 10.0], [-0.01, 2.16, 10.74], [1.89, 0.28, 11.18], [1.92, 3.14, 12.35], [-0.0, 5.06, 12.73], [1.82, 0.83, 13.58], [0.0, 2.65, 14.06], [1.89, 4.45, 14.63], [-0.03, 0.25, 15.29], [1.9, 2.07, 15.91], [-0.0, 3.87, 16.47], [1.9, 5.66, 17.06], [-0.01, 1.47, 17.67], [1.9, 3.28, 18.29], [-0.0, 5.08, 18.86], [1.9, 0.87, 19.44], [-0.0, 2.68, 20.06], [1.9, 4.5, 20.7], [0.0, 0.29, 21.28], [0.0, 9.32, 2.26], [1.9, 7.52, 2.85], [0.0, 11.72, 3.48], [1.9, 9.92, 4.11], [0.0, 8.13, 4.68], [1.9, 6.34, 5.25], [0.0, 10.54, 5.88], [1.9, 8.74, 6.5], [-0.0, 6.95, 7.07], [1.9, 11.16, 7.66], [0.0, 9.37, 8.28], [1.9, 7.55, 8.91], [-0.0, 11.77, 9.49], [1.9, 9.96, 10.03], [0.0, 8.17, 10.74], [1.9, 6.26, 11.19], [1.88, 9.14, 12.36], [-0.01, 11.07, 12.73], [1.89, 6.84, 13.56], [-0.01, 8.66, 14.06], [1.89, 10.45, 14.62], [0.02, 6.26, 15.3], [1.9, 8.08, 15.9], [0.0, 9.88, 16.47], [1.9, 11.67, 17.04], [0.0, 7.48, 17.67], [1.9, 9.29, 18.28], [-0.0, 11.09, 18.86], [1.9, 6.88, 19.44], [0.0, 8.69, 20.06], [1.9, 10.51, 20.69], [-0.0, 6.3, 21.28], [3.8, 9.32, 2.26], [5.7, 7.52, 2.85], [3.8, 11.72, 3.48], [5.7, 9.92, 4.11], [3.8, 8.13, 4.68], [5.7, 6.34, 5.25], [3.8, 10.54, 5.88], [5.7, 8.74, 6.5], [3.8, 6.95, 7.08], [5.7, 11.16, 7.66], [3.8, 9.36, 8.29], [5.69, 7.55, 8.91], [3.8, 11.77, 9.49], [5.7, 9.96, 10.02], [3.8, 8.16, 10.76], [5.7, 6.26, 11.19], [5.72, 9.14, 12.36], [3.79, 10.95, 12.68], [5.7, 6.84, 13.56], [3.8, 8.64, 14.06], [5.7, 10.45, 14.62], [3.8, 6.26, 15.27], [5.7, 8.08, 15.9], [3.8, 9.88, 16.46], [5.7, 11.67, 17.04], [3.8, 7.48, 17.67], [5.7, 9.29, 18.28], [3.8, 11.08, 18.86], [5.7, 6.88, 19.44], [3.8, 8.69, 20.06], [5.7, 10.51, 20.69], [3.8, 6.3, 21.28], [-3.8, 7.17, 12.49]], "top_of_the_easiest_route_A": [[-1.9, 8.8, 0.58], [-3.8, 6.89, 0.99], [-1.9, 11.11, 1.77], [-1.9, 8.11, 21.77], [-3.8, 9.9, 22.55], [-1.9, 11.8, 22.96], [1.9, 2.79, 0.58], [0.0, 0.88, 0.99], [1.9, 5.11, 1.77], [1.9, 2.1, 21.77], [0.0, 3.89, 22.55], [1.9, 5.79, 22.96], [1.9, 8.8, 0.58], [0.0, 6.89, 0.99], [1.9, 11.11, 1.77], [1.9, 8.11, 21.77], [0.0, 9.9, 22.55], [1.9, 11.8, 22.96], [5.7, 8.8, 0.58], [3.8, 6.89, 0.99], [5.7, 11.11, 1.77], [5.7, 8.11, 21.77], [3.8, 9.9, 22.55], [5.7, 11.8, 22.96], [-3.8, 9.32, 2.25], [-1.89, 7.52, 2.84], [-3.79, 11.72, 3.47], [-1.88, 9.92, 4.1], [-3.78, 8.13, 4.65], [-1.88, 6.33, 5.24], [-3.78, 10.54, 5.87], [-1.88, 8.73, 6.47], [-3.77, 6.93, 7.03], [-1.88, 11.15, 7.66], [-3.77, 9.34, 8.26], [-1.88, 7.55, 8.87], [-3.78, 11.74, 9.51], [-1.87, 9.95, 10.0], [-3.77, 8.19, 10.76], [-1.82, 6.3, 11.16], [-1.89, 9.2, 12.36], [-3.8, 11.1, 12.77], [-1.94, 6.85, 13.53], [-3.82, 8.68, 14.04], [-1.91, 10.46, 14.65], [-3.86, 6.28, 15.22], [-1.95, 8.07, 15.9], [-3.82, 9.89, 16.48], [-1.93, 11.69, 17.06], [-3.82, 7.49, 17.68], [-1.93, 9.3, 18.3], [-3.82, 11.09, 18.87], [-1.92, 6.88, 19.44], [-3.82, 8.69, 20.07], [-1.91, 10.51, 20.7], [-3.81, 6.3, 21.28], [0.0, 3.3, 2.26], [1.91, 1.51, 2.84], [0.01, 5.71, 3.47], [1.92, 3.91, 4.1], [0.02, 2.11, 4.67], [1.92, 0.32, 5.24], [0.02, 4.53, 5.87], [1.94, 2.72, 6.47], [0.02, 0.93, 7.06], [1.93, 5.15, 7.64], [0.04, 3.33, 8.24], [1.94, 1.54, 8.85], [0.04, 5.75, 9.46], [1.93, 3.93, 9.98], [0.06, 2.14, 10.68], [1.93, 0.32, 11.16], [1.87, 3.23, 12.35], [-0.04, 5.09, 12.77], [1.79, 1.02, 13.59], [-0.04, 2.72, 14.13], [1.88, 4.46, 14.65], [-0.02, 0.28, 15.31], [1.89, 2.09, 15.94], [-0.03, 3.9, 16.49], [1.88, 5.67, 17.06], [-0.02, 1.48, 17.68], [1.87, 3.3, 18.3], [-0.02, 5.09, 18.87], [1.88, 0.87, 19.45], [-0.01, 2.68, 20.07], [1.89, 4.5, 20.7], [-0.01, 0.29, 21.29], [0.01, 9.32, 2.26], [1.91, 7.52, 2.85], [0.01, 11.72, 3.47], [1.91, 9.91, 4.1], [0.02, 8.12, 4.68], [1.92, 6.33, 5.25], [0.02, 10.53, 5.88], [1.93, 8.73, 6.5], [0.03, 6.94, 7.06], [1.93, 11.15, 7.64], [0.03, 9.35, 8.28], [1.93, 7.54, 8.9], [0.04, 11.75, 9.48], [1.93, 9.97, 10.02], [0.02, 8.17, 10.7], [1.9, 6.24, 11.19], [1.8, 9.05, 12.35], [0.0, 11.1, 12.78], [1.87, 6.83, 13.58], [-0.05, 8.65, 14.09], [1.81, 10.41, 14.82], [-0.04, 6.27, 15.27], [1.88, 8.07, 15.9], [-0.08, 9.87, 16.52], [1.87, 11.69, 17.08], [-0.03, 7.48, 17.67], [1.88, 9.3, 18.29], [-0.02, 11.09, 18.88], [1.88, 6.88, 19.44], [-0.01, 8.69, 20.07], [1.89, 10.51, 20.7], [-0.01, 6.3, 21.29], [3.81, 9.31, 2.26], [5.71, 7.52, 2.85], [3.81, 11.71, 3.47], [5.72, 9.91, 4.1], [3.82, 8.12, 4.68], [5.72, 6.33, 5.26], [3.82, 10.53, 5.87], [5.72, 8.73, 6.49], [3.82, 6.94, 7.08], [5.73, 11.16, 7.63], [3.84, 9.35, 8.28], [5.73, 7.53, 8.9], [3.85, 11.8, 9.44], [5.82, 9.95, 9.98], [3.83, 8.08, 10.74], [5.74, 6.25, 11.2], [5.86, 9.02, 12.32], [3.94, 10.5, 11.69], [5.7, 6.83, 13.6], [3.79, 8.69, 14.02], [5.63, 10.48, 14.59], [3.78, 6.27, 15.27], [5.67, 8.1, 15.9], [3.78, 9.89, 16.46], [5.66, 11.68, 17.03], [3.78, 7.48, 17.67], [5.68, 9.3, 18.29], [3.78, 11.09, 18.87], [5.68, 6.88, 19.45], [3.79, 8.69, 20.07], [5.69, 10.51, 20.7], [3.79, 6.3, 21.28], [-5.12, 5.12, 13.0]]}, "run_times": ["search for forms and paths on the learned potential PET-MAD, 20 runs (107 to 153 atoms): 2 to 937 s each on 8 vCPUs (AMD EPYC, Intel Xeon).", "search for forms and paths on the learned potential PET-MAD, 2 runs (151 to 153 atoms): 1,703 to 2,127 s each on 16 vCPUs (AMD EPYC, Intel Xeon).", "force constants on the learned potential PET-MAD, from which DFT's optimiser starts, 18 runs (151 to 153 atoms): 48 to 264 s each on 8 vCPUs (AMD EPYC, Intel Xeon).", "r²SCAN relaxations of forms, paths and saddles in the DFT code, 20 runs (151 to 153 atoms): 14 to 117 s each on one H100.", "r²SCAN single point, with a search for lower electronic states, in the DFT code, 30 runs (107 to 153 atoms): 34 to 80 s each on one H100.", "PBEsol stresses of the perfect crystal, for its lattice, in the DFT code (1 atoms): 6 s on 16 vCPUs (AMD EPYC).", "PBEsol single point, with a search for lower electronic states, in the DFT code, 8 runs (151 to 153 atoms): 24 to 26 s each on one H100.", "RPBE stresses of the perfect crystal, for its lattice, in the DFT code (1 atoms): 5 s on 16 vCPUs (AMD EPYC).", "RPBE single point, with a search for lower electronic states, in the DFT code, 8 runs (151 to 153 atoms): 26 to 32 s each on one H100.", "r²SCAN single point, with a search for lower electronic states, in the DFT code, 2 runs (108 to 152 atoms): 39 to 40 s each on one H200.", "PBEsol single point, with a search for lower electronic states, in the DFT code (152 atoms): 24 s on one H200.", "RPBE single point, with a search for lower electronic states, in the DFT code (152 atoms): 23 s on one H200.", "r²SCAN relaxations of forms, paths and saddles in the DFT code, 8 runs (107 to 109 atoms): 263 to 724 s each on 8 vCPUs (AMD EPYC 9755).", "PBEsol single point, with a search for lower electronic states, in the DFT code, 7 runs (107 to 109 atoms): 139 to 408 s each on 8 vCPUs (AMD EPYC, AMD EPYC 9755).", "RPBE single point, with a search for lower electronic states, in the DFT code, 7 runs (107 to 109 atoms): 259 to 715 s each on 8 vCPUs (AMD EPYC, AMD EPYC 9755)."]}